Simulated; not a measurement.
{"formula": "Cs2RaP2O6", "space_group": "R-3m", "property": "effective masses", "method": {"name": "r²SCAN without spin–orbit coupling or phonons, as the bare bands' conductivity masses, averaged over each edge's carriers at 300 K", "program": "The DFT code and BoltzTraP2 26.3.1", "known_error": "In our tests against HSE06 with spin–orbit coupling, r²SCAN's mean masses were 8% off for the electrons of 12 semiconductors and 13% off for the holes of nine, which were mostly too light."}, "notes": ["A carrier's mass is the harmonic mean over directions.", "The distance to the next band is the least at one k-point, among the states within 0.1 eV of the edge.", "Coordinates of k are in the reciprocal axes of the conventional cell.", "The remaining notes are on the crystal's structure and ground state.", "Nearly all the compounds of Ra from which the hull is built are copies of like elements' compounds, so a missing competing phase is likelier than usual.", "The gap in r²SCAN is typically 20 to 30% too narrow, by our tests."], "values": {"electron_mass_mₑ": 0.6, "electron_masses_by_direction_mₑ": {"in the ab plane": 0.6, "along c": 0.61}, "electron_density_of_states_mass_mₑ": 0.59, "effective_density_of_conduction_states_at_300_K_per_cm3": 1.1e+19, "conduction_bottom_at": "Γ", "distance_to_the_next_conduction_band_eV": 0.75, "hole_mass_mₑ": 1.7, "hole_masses_by_direction_mₑ": {"in the ab plane": 2.0, "along c": 1.3}, "hole_density_of_states_mass_mₑ": 3.5, "effective_density_of_valence_states_at_300_K_per_cm3": 1.6e+20, "valence_top_at": "zone-boundary point k = (0.5, 0, 0.5)", "distance_to_the_next_valence_band_eV": 0.61}, "structure": {"cell": {"a": 6.361, "c": 18.863}, "sites": [["Cs", "6c", 0, 0, 0.2255], ["Ra", "3a", 0, 0, 0], ["P", "6c", 0, 0, 0.4419], ["O", "18h", 0.1337, 0.8663, 0.5813]], "relaxed_in": "r²SCAN", "starting_structure": "a guess, made by putting other elements into another crystal's structure, with its cell estimated from like compounds, by learned potentials and a fit to DFT's volumes"}, "ground_state": {"method": "r²SCAN", "program": "dft", "energy_above_hull_meV_per_atom": 12, "magnetic_order": "none"}, "run_times": {"this_property": ["r²SCAN single point with band energies (11 atoms, 50 k-points, bands at 32 k-points): 12 s on 4 vCPUs (Intel Xeon).", "r²SCAN single point with band energies, 4 runs (11 atoms, 50 k-points): from 5 s (bands at 216 k-points) to 28 s (bands at 320 k-points) on 16 vCPUs, summing to 46 s.", "BoltzTraP2, band interpolation and Boltzmann transport (11 atoms, 2 bands, 372 irreducible k-points): 3 s on 4 vCPUs (AMD EPYC).", "Together these used 13 vCPU-minutes."]}}